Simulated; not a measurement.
{"material": "Fd-3m CoCr₂O₄(100) on R-3m CuRhO₂(01-12)", "family": "junctions of semiconductors and insulators", "design": {"substrate": "CuRhO2", "film": "CoCr2O4", "fit": 1}, "method": "One abrupt interface between two stoichiometric slabs in vacuum, at 0 K, with the film strained to the substrate. Indices are on the axes of each space group's standard setting. Each crystal was relaxed beforehand in r²SCAN+rVV10 in VASP. The learned potential PET-MAD ranked its faces and endings, and with D3 chose the arrangement, and but for magnetic metals and some other magnets set the film's thinning and inner displacements and each slab's far face, which DFT holds as they are. r²SCAN+rVV10 in our DFT code (PAW, 480 eV, dipole correction) relaxed up to 6 Å on each side of the interface, and the same atoms of each slab alone, for up to three pairs of endings. The values are those of the pair with the highest work of separation less the cost of its two cuts, which is the potential's less what the bare slabs gain in DFT. Band edges are those of the unstrained bulk crystals in HSE06, plus any spin–orbit shift from r²SCAN in VASP, lined up by the atoms' potentials in each slab's middle, and followed to the interface along any field there.", "check_against_measurements": {"summary": "The valence offsets were compared with published measurements on 103 pairs, whatever face was measured, and the conduction offsets on 40, many of them derived from measured gaps. They were 0.91 and 0.93 eV off (root mean square). Half of the valence offsets were within 0.38 eV, but 19 missed by over 1 eV, and the worst by 3.9 eV. Sorted afterwards, those with a face that is said to be made neutral by a partly filled plane, or with a warning of a field, did no better than predicting no change, and those with a gap of over 6 eV were about 1.2 eV off. The work and the dipole are unchecked. About a fifth of the library was added after this comparison: most of its magnets, ordered alloys and semimetals, every crystal of over 24 atoms, and those with Pr, Nd or a noble gas.", "properties": {"valence offset": {"bar": "missed, with a mean error in a change of 0.92 eV, against a bar of 0.35 and 1.76 for predicting no change", "least_change_taken_as_resolved": "0.95 eV"}, "conduction offset": {"bar": "missed, with a mean error in a change of 0.70 eV, against a bar of 0.35 and 1.42 for predicting no change", "least_change_taken_as_resolved": "0.95 eV"}}}, "known_limit": "Our DFT code often warns that a k-mesh, which is shifted off Γ, lacks the crystal's symmetry. For 107 bulk crystals with that warning, the HSE06 gaps were within 0.1 eV of VASP's. Its effect on the slabs is untested.", "warnings": ["HSE06 can miss a magnet's gap by over 1 eV. It makes those of iron(III)'s and chromium(III)'s oxides too wide, and those of manganese(II)'s compounds too narrow.", "Nothing tests how far the two crystals would react in time, or whether this interface could be grown. Other faces, endings or oxygen contents can give very different values."], "caution": "Some of these results are doubtful; see the notes after them.", "substrate": {"formula": "CuRhO2", "space_group": "R-3m", "lattice_lengths_A": [3.072, 3.072, 17.074], "face": "(01-12)", "cells_in_the_ending": 1, "outer_planes_before_relaxing": "O, CuRh at 0.5 Å, O at 1.1 Å, O at 2.5 Å", "on_the_relaxed_bare_face": "each element's outermost atom lies at a depth of 0.0 Å for O, 0.5 Å for Rh and 0.6 Å for Cu", "hse06_gap_eV": 2.29, "r2scan_rvv10_gap_without_spin_orbit_coupling_eV": 1.0, "spin_orbit_coupling_included": true, "bare_ionisation_energy_eV": 5.81, "bare_electron_affinity_eV": 3.52}, "film": {"formula": "CoCr2O4", "space_group": "Fd-3m", "lattice_lengths_A": [8.302, 8.302, 8.302], "face": "(100)", "cells_in_the_ending": 1, "outer_planes_before_relaxing": "CrO₂, Co at 1.1 Å, Cr₂O₄ at 2.2 Å (the cut goes through a plane of Cr₂O₄, and leaves it partly filled, with CrO₂)", "on_the_relaxed_bare_face": "each element's outermost atom lies at a depth of 0.0 Å for O, 0.4 Å for Cr and 1.3 Å for Co", "note": "The lattice lengths are the unstrained crystal's, and the bare levels the strained film's.", "hse06_gap_eV": 3.85, "r2scan_rvv10_gap_without_spin_orbit_coupling_eV": 1.65, "spin_orbit_coupling_included": false, "bare_ionisation_energy_eV": 7.09, "bare_electron_affinity_eV": 3.24}, "fit": "1 cell of CoCr₂O₄(100) on 2 of CuRhO₂(01-12), with [01-1] along [01-1-1], in 36.6 Å² and 135 atoms; the film is strained by +4.7% and +1.5% in the plane and −3.8% along its normal", "values": {"valence_offset_eV": -0.59, "conduction_offset_eV": 0.97, "work_of_separation_J_per_m2": 1.68, "shortest_distance_across_A": 1.96, "interface_dipole_eV": 0.69, "alignment": "straddling (type I), with the lower conduction edge in CuRhO₂ and the higher valence edge in CuRhO₂"}, "standard_errors": {"work_of_separation_J_per_m2": 0.14, "valence_offset_eV": 0.37, "conduction_offset_eV": 0.37, "interface_dipole_eV": 0.1, "shortest_distance_across_A": 0.05}, "definitions": {"valence_offset_eV": "The film's valence edge less the substrate's.", "conduction_offset_eV": "The film's conduction edge less the substrate's.", "work_of_separation_J_per_m2": "The energy to part the interface into two relaxed slabs, with the film still strained.", "shortest_distance_across_A": "The shortest distance between an atom of the substrate and one of the film.", "interface_dipole_eV": "How far joining raises the film's levels against the substrate's, from where a common vacuum level puts them.", "standard_errors": "Rough allowances for tied endings, a field in a slab, charge in r²SCAN's bands or a semimetal's gap on the k-mesh. They aren't statistical, and leave out the method's own error."}, "search": ["the learned potential PET-MAD, with D3's dispersion, relaxed 30 placings of 2 pairs of endings, and has a work of separation of 1.56 J/m² for this one", "CuRhO₂ ends, before relaxing and in one cell of its face, in O, CuRh at 0.5 Å, O at 1.1 Å, O at 2.5 Å", "CoCr₂O₄ ends, before relaxing and in one cell of its face, in CrO₂, Co at 1.1 Å, Cr₂O₄ at 2.2 Å (the cut goes through a plane of Cr₂O₄, and leaves it partly filled, with CrO₂)", "the potential has no spin, and was given Zn in place of Co and Ga in place of Cr"], "other_endings": ["in the same DFT with CoCr₂O₄ ending in another arrangement of the same planes, which ranks 0.26 J/m² behind: valence offset −1.32 eV, conduction offset +0.24 eV, dipole +0.48 eV and work of separation 1.40 J/m², with a bare ionisation energy of 7.62 eV for CoCr₂O₄ and Cr–O nearest across (its joined cell's furthest atom, of Cr, moved 0.65 Å; less sure, for a field in a slab, next to no gap in the joined cell and states deep in a bare slab's gap)", "another pair of endings ties with the first, in this ranking or in the potential's alone, so its values could have come first"], "bonding": "shortest distance across 1.96 Å (O–Rh, the film's atom first); contacts within 1.17 times their covalent radii and 0.7 Å of both atoms' shortest: O–Rh 2.7 per nm² at 1.96 Å, O–Cu 2.7 per nm² at 2.09 Å, Co–O 2.7 per nm² at 2.15 Å, Cr–Rh 2.7 per nm² at 2.38 Å, Co–Rh 2.7 per nm² at 2.69 Å, Cr–Cu 2.7 per nm² at 2.81 Å", "magnetism": ["bulk CoCr₂O₄ is ferrimagnetic, with 2.6 µB on Co (opposed) and 2.8 µB on Cr and 3.0 µB for each formula unit, which came lowest from 7 collinear starts in VASP's r²SCAN before it was relaxed, by 5 meV for each magnetic atom; longer and non-collinear orders weren't tried, and the real crystal's may differ", "in our DFT code's spheres, which differ from VASP's, its magnetic atoms nearest the interface have 2.4 µB on Co and 1.7 µB on Cr, against 2.2 µB on Co and 2.0 µB on Cr at the bare face; inside the slab they have 2.4 µB on Cr and 2.4 µB on Co", "with spins started as in the bulk, the joined cell has 25.0 µB, and its parts 27.0"], "moments_of_the_structures_atoms_bohr_magnetons": [0.0, -0.0, -0.0, 0.0, -0.0, -0.0, -0.0, -0.0, -0.0, -0.0, -0.0, -0.0, -0.0, -0.0, -0.0, 0.0, -0.0, -0.0, -0.0, -0.0, -0.0, -0.0, -0.0, -0.0, -0.0, -0.0, -0.0, 0.0, -0.0, -0.04, -0.01, -0.1, -0.03, -0.02, -0.28, -0.03, -0.0, 0.0, 0.0, 0.0, 0.0, -0.0, -0.0, -0.0, -0.0, -0.0, -0.0, 0.0, -0.0, -0.0, 0.0, -0.0, -0.0, -0.0, -0.0, -0.0, -0.0, -0.0, -0.0, -0.0, -0.0, -0.01, -0.0, -0.0, -0.0, -0.04, -0.02, 0.0, 0.01, -0.27, -0.06, -0.1, -0.18, 2.09, -0.12, -2.3, -0.05, -0.05, 2.35, 2.34, -0.05, -0.04, -2.38, -0.04, -0.03, 2.4, 2.38, -0.03, -0.03, -2.4, -0.04, -0.05, 2.4, 2.4, -0.04, -0.04, -2.4, -0.03, -0.03, 2.4, 2.4, -0.03, -0.03, -2.4, -0.04, -0.04, 2.4, 2.4, -0.04, -0.04, -2.41, -0.03, -0.03, 2.4, 2.4, -0.03, -0.04, -2.42, -0.04, -0.04, 2.41, 2.4, -0.06, -0.04, -2.34, -0.03, -0.02, 2.32, 2.36, -0.05, -0.07, -2.43, -0.04, 1.67, -0.18], "structure": {"cell_A": [[0.0, 5.961, 0.0], [-6.144, 0.0, 0.0], [0.0, 0.0, 53.76]], "symbols": "O Cu Rh O O Cu Rh O O Cu Rh O O Cu Rh O O Cu Rh O O Cu Rh O O Cu Rh O O Cu Rh O O Cu Rh O O Cu Rh O O Cu Rh O O Cu Rh O O Cu Rh O O Cu Rh O O Cu Rh O O Cu Rh O O Cu Rh O O Cu Rh O O Cr O Co O O Cr Cr O O Co O O Cr Cr O O Co O O Cr Cr O O Co O O Cr Cr O O Co O O Cr Cr O O Co O O Cr Cr O O Co O O Cr Cr O O Co O O Cr Cr O O Co O Cr O", "substrate_atoms": 72, "positions_from_the_learned_potential_A": [[-3.08, 1.34, 6.51], [-3.08, 5.63, 7.17], [-1.54, 2.52, 6.99], [-3.08, 3.83, 7.51], [-1.54, 2.16, 8.95], [-1.53, 0.38, 9.41], [-3.07, 3.39, 9.5], [-1.54, 4.62, 10.05], [-3.07, 2.96, 11.51], [-3.07, 1.21, 12.05], [-1.54, 4.19, 12.05], [-3.07, 5.43, 12.6], [-1.54, 3.75, 14.05], [-1.54, 2.0, 14.59], [-3.07, 4.98, 14.59], [-1.54, 0.26, 15.14], [-3.07, 4.54, 16.59], [-3.07, 2.8, 17.13], [-1.54, 5.78, 17.13], [-3.07, 1.05, 17.68], [-1.54, 5.33, 19.13], [-1.54, 3.59, 19.67], [-3.07, 0.61, 19.67], [-1.54, 1.84, 20.22], [-0.0, 0.16, 21.67], [-3.07, 4.38, 22.21], [-1.54, 1.4, 22.21], [-3.07, 2.63, 22.76], [-1.53, 0.96, 24.2], [-1.53, 5.16, 24.68], [-3.06, 2.2, 24.74], [-1.52, 3.43, 25.17], [-6.12, 1.66, 26.75], [-2.98, 5.78, 27.02], [-1.49, 2.9, 27.38], [-3.07, 4.08, 27.66], [-0.0, 1.34, 6.51], [-0.0, 5.63, 7.17], [-4.61, 2.52, 6.99], [-0.0, 3.83, 7.51], [-4.61, 2.16, 8.95], [-4.61, 0.38, 9.41], [-0.0, 3.39, 9.5], [-4.61, 4.62, 10.05], [-6.14, 2.96, 11.51], [-6.14, 1.21, 12.05], [-4.61, 4.19, 12.05], [-6.14, 5.43, 12.6], [-4.61, 3.75, 14.05], [-4.61, 2.0, 14.59], [-6.14, 4.98, 14.59], [-4.61, 0.26, 15.14], [-6.14, 4.54, 16.59], [-6.14, 2.8, 17.13], [-4.61, 5.78, 17.13], [-6.14, 1.05, 17.68], [-4.61, 5.33, 19.13], [-4.61, 3.59, 19.67], [-6.14, 0.61, 19.67], [-4.61, 1.84, 20.22], [-3.07, 0.16, 21.67], [-6.14, 4.38, 22.21], [-4.61, 1.4, 22.21], [-6.14, 2.63, 22.76], [-4.6, 0.94, 24.22], [-4.61, 5.19, 24.86], [-6.14, 2.17, 24.77], [-4.63, 3.42, 25.31], [-3.0, 1.67, 26.67], [-0.02, 5.81, 27.26], [-4.54, 2.87, 27.3], [-6.05, 4.06, 27.89], [-2.96, 3.6, 47.25], [-4.35, 2.7, 46.77], [-5.76, 1.66, 46.87], [-1.82, 3.96, 45.82], [-4.34, 5.76, 44.94], [-4.22, 2.43, 44.85], [-5.88, 1.02, 45.09], [-2.89, 1.0, 44.7], [-1.39, 2.32, 44.82], [-1.34, 5.65, 44.94], [-4.31, 4.14, 43.85], [-2.59, 1.0, 42.84], [-6.05, 1.02, 43.04], [-1.21, 5.5, 42.9], [-1.23, 2.5, 42.89], [-6.03, 4.02, 42.85], [-2.58, 4.03, 42.84], [-4.38, 1.03, 41.93], [-1.23, 2.68, 40.94], [-1.23, 5.34, 40.94], [-2.77, 4.01, 40.9], [-5.84, 4.01, 40.9], [-4.3, 5.34, 40.85], [-4.3, 2.68, 40.85], [-1.23, 1.03, 39.87], [-5.67, 4.01, 38.95], [-2.94, 4.01, 38.95], [-4.3, 2.52, 38.9], [-4.3, 5.5, 38.9], [-2.94, 1.03, 38.85], [-5.67, 1.03, 38.85], [-1.23, 4.01, 37.93], [-4.3, 5.66, 36.94], [-4.3, 2.36, 36.94], [-5.84, 1.03, 36.9], [-2.77, 1.03, 36.9], [-1.23, 2.36, 36.86], [-1.23, 5.66, 36.86], [-4.3, 4.01, 35.87], [-2.6, 1.03, 34.95], [-6.01, 1.03, 34.95], [-1.23, 5.5, 34.9], [-1.23, 2.52, 34.9], [-6.01, 4.01, 34.85], [-2.6, 4.01, 34.85], [-4.3, 1.08, 33.93], [-1.22, 2.7, 32.95], [-1.23, 5.31, 32.96], [-2.77, 3.99, 32.88], [-5.84, 4.02, 32.91], [-4.29, 5.33, 32.93], [-4.31, 2.72, 32.8], [-1.12, 1.01, 31.96], [-5.69, 4.08, 30.9], [-2.97, 4.13, 30.88], [-4.47, 2.53, 30.82], [-4.28, 5.61, 31.05], [-2.86, 1.07, 30.95], [-5.6, 0.98, 30.96], [-1.21, 4.41, 29.8], [-4.13, 2.06, 29.02], [-2.29, 1.56, 29.21], [-1.51, 5.95, 28.67]], "relaxed_positions_A": [[-3.08, 1.34, 6.51], [-3.08, 5.63, 7.17], [-1.54, 2.52, 6.99], [-3.08, 3.83, 7.51], [-1.54, 2.16, 8.95], [-1.53, 0.38, 9.41], [-3.07, 3.39, 9.5], [-1.54, 4.62, 10.05], [-3.07, 2.96, 11.51], [-3.07, 1.21, 12.05], [-1.54, 4.19, 12.05], [-3.07, 5.43, 12.6], [-1.54, 3.75, 14.05], [-1.54, 2.0, 14.59], [-3.07, 4.98, 14.59], [-1.54, 0.26, 15.14], [-3.07, 4.54, 16.59], [-3.07, 2.8, 17.13], [-1.54, 5.78, 17.13], [-3.07, 1.05, 17.68], [-1.54, 5.33, 19.13], [-1.54, 3.59, 19.67], [-3.07, 0.61, 19.67], [-1.54, 1.84, 20.22], [0.0, 0.16, 21.67], [-3.07, 4.38, 22.21], [-1.54, 1.4, 22.21], [-3.07, 2.63, 22.76], [-1.54, 0.93, 24.2], [-1.55, 5.14, 24.72], [-3.07, 2.18, 24.74], [-1.53, 3.4, 25.24], [-6.12, 1.62, 26.76], [-3.1, 5.75, 26.94], [-1.49, 2.87, 27.4], [-3.06, 4.11, 27.73], [-0.0, 1.34, 6.51], [-0.0, 5.63, 7.17], [-4.61, 2.52, 6.99], [-0.0, 3.83, 7.51], [-4.61, 2.16, 8.95], [-4.61, 0.38, 9.41], [-0.0, 3.39, 9.5], [-4.61, 4.62, 10.05], [-6.14, 2.96, 11.51], [-6.14, 1.21, 12.05], [-4.61, 4.19, 12.05], [-6.14, 5.43, 12.6], [-4.61, 3.75, 14.05], [-4.61, 2.0, 14.59], [-6.14, 4.98, 14.59], [-4.61, 0.26, 15.14], [-6.14, 4.54, 16.59], [-6.14, 2.8, 17.13], [-4.61, 5.78, 17.13], [-6.14, 1.05, 17.68], [-4.61, 5.33, 19.13], [-4.61, 3.59, 19.67], [-6.14, 0.61, 19.67], [-4.61, 1.84, 20.22], [-3.07, 0.16, 21.67], [-6.14, 4.38, 22.21], [-4.61, 1.4, 22.21], [-6.14, 2.63, 22.76], [-4.61, 0.93, 24.21], [-4.62, 5.16, 24.79], [-6.15, 2.16, 24.76], [-4.64, 3.41, 25.31], [-3.02, 1.63, 26.67], [-0.0, 5.79, 27.28], [-4.54, 2.85, 27.3], [-6.07, 4.04, 27.93], [-2.87, 3.69, 47.16], [-4.26, 2.78, 46.67], [-5.67, 1.74, 46.78], [-1.73, 4.05, 45.73], [-4.25, 5.84, 44.85], [-4.13, 2.51, 44.76], [-5.79, 1.1, 45.0], [-2.8, 1.08, 44.61], [-1.29, 2.4, 44.73], [-1.25, 5.73, 44.85], [-4.22, 4.22, 43.76], [-2.5, 1.08, 42.74], [-5.96, 1.1, 42.95], [-1.12, 5.58, 42.81], [-1.14, 2.58, 42.8], [-5.94, 4.1, 42.76], [-2.49, 4.11, 42.75], [-4.29, 1.11, 41.84], [-1.14, 2.76, 40.85], [-1.14, 5.42, 40.85], [-2.68, 4.09, 40.8], [-5.75, 4.09, 40.8], [-4.21, 5.43, 40.76], [-4.21, 2.76, 40.76], [-1.14, 1.11, 39.78], [-5.58, 4.09, 38.86], [-2.85, 4.09, 38.86], [-4.21, 2.6, 38.81], [-4.21, 5.58, 38.81], [-2.85, 1.11, 38.76], [-5.58, 1.11, 38.76], [-1.14, 4.09, 37.84], [-4.21, 5.74, 36.85], [-4.21, 2.44, 36.85], [-5.75, 1.11, 36.81], [-2.68, 1.11, 36.81], [-1.14, 2.44, 36.77], [-1.14, 5.74, 36.77], [-4.21, 4.09, 35.78], [-2.51, 1.11, 34.86], [-5.92, 1.11, 34.86], [-1.14, 5.58, 34.81], [-1.14, 2.6, 34.81], [-5.92, 4.09, 34.76], [-2.51, 4.09, 34.76], [-4.22, 1.13, 33.81], [-1.13, 2.79, 32.85], [-1.13, 5.4, 32.85], [-2.65, 4.09, 32.78], [-5.75, 4.1, 32.81], [-4.18, 5.39, 32.77], [-4.2, 2.82, 32.8], [-1.05, 1.12, 31.81], [-5.57, 4.11, 30.82], [-2.85, 4.1, 30.81], [-4.26, 2.56, 30.83], [-4.23, 5.62, 30.88], [-2.82, 1.14, 30.91], [-5.47, 1.09, 31.08], [-1.13, 4.23, 29.69], [-4.1, 1.98, 29.0], [-2.33, 1.42, 29.09], [-1.3, 6.02, 28.91]], "largest_force_eV_per_A": 0.047}, "notes_on_the_results": {"warnings": ["The slab of CuRhO₂ carries a field, by which its levels are put 0.15 eV higher at the interface than in its middle. The values are less sure for that.", "The slab of CoCr₂O₄ carries a field, by which its levels are put 0.19 eV higher at the interface than in its middle. The values are less sure for that.", "CoCr₂O₄'s bare levels, and so the dipole, are those of its partly filled plane, and may be far from a real surface's. So may the line-up, where the crystals hardly bond.", "The joined cell has next to no gap in r²SCAN, so the offsets depend on how the states there are filled."]}, "run_times": ["structure search with the learned potential PET-MAD and D3 (135 atoms): 298 s on 16 vCPUs (AMD EPYC).", "r²SCAN+rVV10 potentials and edges of a bulk crystal in our DFT code, 2 runs (4 to 14 atoms): 7 to 11 s each on 16 vCPUs (AMD EPYC).", "HSE06 band edges of a bulk crystal in our DFT code, 2 runs (4 to 14 atoms): 7 to 33 s each on 16 vCPUs (AMD EPYC).", "r²SCAN+rVV10 relaxation of a slab in our DFT code, 7 runs (63 to 135 atoms): 334 to 4,167 s each on 16 vCPUs (AMD EPYC, Intel Xeon).", "r²SCAN+rVV10 single point of a slab in our DFT code, 5 runs (63 to 135 atoms): 60 to 1,071 s each on 16 vCPUs (Intel Xeon)."]}